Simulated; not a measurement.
{"formula": "Pt12Al3Sb", "space_group": "P4/mmm", "property": "plasma frequency and Fermi velocity", "method": {"name": "r²SCAN", "program": "The DFT code and BoltzTraP2 26.3.1", "known_error": "In our tests on 28 metals, its plasma frequencies missed the measured ones by 13% in the median and were mostly too high, most of all in the magnets Fe and FeSn, at 1.7 and 2.6 times the measured."}, "notes": ["BoltzTraP2 interpolated the bands from 225 irreducible k-points. The sums over the Fermi surface are at 300 K, without spin–orbit coupling. The plasma frequency is Drude's, unscreened. All electrons are taken to have one mean free path λ, which isn't calculated. Correlations that make electrons heavier are left out."], "structure": {"cell": {"a": 3.924, "c": 15.78}, "sites": [["Pt", "1a", 0, 0, 0], ["Pt", "1b", 0, 0, 0.5], ["Pt", "2g", 0, 0, 0.2447], ["Pt", "4i", 0, 0.5, 0.1219], ["Pt", "4i", 0, 0.5, 0.3658], ["Al", "1c", 0.5, 0.5, 0], ["Al", "2h", 0.5, 0.5, 0.24], ["Sb", "1d", 0.5, 0.5, 0.5]], "relaxed_in": "r²SCAN", "starting_structure": "a guess, made by putting other elements into a known structure and scaling its cell"}, "values": {"plasma_frequency_eV": 2.34, "rms_fermi_velocity_1e5_m_per_s": 2.73, "resistivity_times_mean_free_path_1e-16_ohm_m2": 26.8, "lowest_plasma_frequency_eV": 1.26, "highest_plasma_frequency_eV": 2.73, "resistivity_times_mean_free_path_along_best_axis_1e-16_ohm_m2": 20.4, "resistivity_times_mean_free_path_along_worst_axis_1e-16_ohm_m2": 71.0}, "ground_state": {"method": "r²SCAN", "program": "dft", "energy_above_hull_meV_per_atom": 23, "magnetic_order": "none"}, "notes_on_the_results": {"notes": ["The plasma frequency is 2.73 eV in the ab plane and 1.26 along c, with a root mean square of 2.34. On their own k-mesh, these sums have 0.43 states per eV and atom at the Fermi level.", "The resistivity times λ is 20.4 × 10⁻¹⁶ Ω m² in the ab plane and 71.0 along c, with a harmonic mean of 26.8."]}, "run_times": {"this_property": ["r²SCAN single point with band energies, 5 runs (16 atoms, 196 k-points): from 12 s (bands at 44 k-points) to 59 s (bands at 320 k-points) on 16 vCPUs (Intel Xeon), summing to 2.6 min.", "BoltzTraP2, band interpolation and Boltzmann transport, 3 runs (16 atoms, 10 bands): from 3 s (44 irreducible k-points) to 4 s (225 irreducible k-points) on 4 vCPUs (Intel Xeon), summing to 10 s.", "Together these used 43 vCPU-minutes."]}}